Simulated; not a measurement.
{"film": "amorphous Ga–Zn oxide (Ga:Zn = 1:2)", "defect": "one H in an oxygen vacancy", "series": "Single H atoms in oxygen vacancies in amorphous Ga–Zn oxide (Ga:Zn = 1:2), from site to site", "method": "Plane-wave PAW DFT in our DFT code, at the one k-point (¼, ¼, ¼) and at the film's own fixed lattice. r²SCAN found the structures, with the middle of a smooth cutoff at 330 eV in the searches and then at 540 eV. HSE06, DD-PBE0 and HISS are single points at those structures, at 510 eV. DD-PBE0 has 1/ε∞ = 0.302 of exact exchange, by the film's calculated ε∞, and HISS is a double range-separated hybrid. An even number of electrons was relaxed without spin, and then tested for a lower magnetic state in r²SCAN, but in the hybrids only at saddles with a narrow gap. \"HSE06, relaxed\" is no single point, but has each structure converged again in HSE06. At each charge DFT relaxed starting structures about the site, and for a full shell that stayed there a learned potential proposed more. The lowest form at the site was taken, which needn't be the lowest in the cell. Where hops were searched, it then settled, step by step, into any lower minimum that it reaches with its electrons kept, either over less than 0.2 eV or, if that minimum is no hop away, by a way no higher than its lowest hop. Values are for the settled form unless they say otherwise. Only forms with the H on metal were searched, and a hydroxyl beside trapped electrons may lie lower. Further electrons count as the defect's if a metal within 4.2 Å of the H has a good share of them, so their trap may be a new bond beside it. Some starts at −1 moved metals or an O by 1 to 3 Å to make room for one, and how fast such a form arises is unknown. The learned potential followed up only the first round of those starts, and only where that gave a new or lower form. A hop moves an O or H by over 1.5 Å to another site, or changes what an H is bonded to. It keeps any trapped electrons at every minimum and saddle on its way, and in r²SCAN has a barrier back of at least 0.15 eV. Its barrier is r²SCAN's highest saddle over the start, with no zero-point energy or correction for images. Where it has several, those within 0.1 eV of that one were tested too, and some lower ones, as where its prefactor is large. Its rate adds the waiting time over any of them that lengthens the wait by a quarter or more in some method. An untested one may still be the slowest. A rate is along that one way, and counts no time in any minimum but the start. A hop's end may fall further. A single hop may be undone, so these aren't the activation energies of diffusion. Climbing-image nudged elastic bands (NEBs) ran towards the likeliest neighbouring minima. A saddle was sought at each hump, and any that converged was relaxed down both sides, until saddles, or NEBs with no hump, joined the two ends, or a few rounds had run. The lowest hops found are given, with each sort of end in turn. Rates are from harmonic transition-state theory with quantum modes and no thermal expansion, times Skodje and Truhlar's tunnelling factor for a parabolic barrier. A prefactor is one saddle's rate divided by exp(−barrier/kT), so it includes the zero-point energy, which the barrier leaves out. Every method's rate has r²SCAN's prefactor, in which any other mode within 15 cm⁻¹ of zero counts as 15. The modes are the whole cell's, at the lower cutoff. Structures and charges are r²SCAN's. In, Ga and Zn count as bonded to O within 2.65, 2.35 and 2.5 Å, and to H within 2.45, 2.2 and 2.25. A bond to O is broken or made if it passes that by 0.15 Å on both sides. Coordinates are in Å from the O, the vacant site, the H or the middle of two H.", "film's_making": "The film is modelled by 7 cubic, periodic and stoichiometric cells of 156 atoms, with no surface and no hydrogen of their own. A learned potential cooled each from a melt, at 30 K/ps from 1,900 to 700 K, at no pressure. Most compositions were cooled more slowly, but those like this one then tend to crystallise. 1 more of this film's cells was dropped for beginning to crystallise. r²SCAN relaxed the cells to zero pressure, though a cube keeps a shear stress of about 1 GPa, and aged them: it put a vacancy (neutral, and +2) or a proton at each O, or a hydride beside each metal atom, relaxed, undid that and relaxed again, and kept any form that was over 0.04 eV lower with no O–O or metal–metal bond. A wider search can still find lower ones. A sputtered or ALD film isn't made so, and its structure may differ.", "known_errors": "At 34 sites r²SCAN's search was repeated with twice the effort and another seed. Of their 50 lowest barriers, 37 stayed within 0.05 eV. The rest moved by a median of 24%, and three several-fold, mostly as the defect began in another form. At the full cutoff and with opposite finite differences, 12 hops' r²SCAN prefactors moved by 0.08 of a decade (root mean square; 20%), but the harmonic approximation itself wasn't tested. Converged again in cells eight times as large, in r²SCAN at the lower cutoff, 61 barriers moved by 0.10 eV (root mean square; 12% of their mean), and most where the defect rearranges the film widely. Nine more had saddles whose filled level lay over r²SCAN's conduction edge or within 0.3 eV of it, and at least four of those ionised. Even with their electrons kept at the defect, the nine fell by 25% on average (17% in HSE06 at those structures), and two by over 75%. At the same structures, 31 r²SCAN barriers differed in VASP by 0.05 eV (root mean square; 6%). Against the RPA at the same structures, 36 barriers of defects with H were on average 12% lower in r²SCAN, and 7 to 8% in HSE06 and DD-PBE0, while HISS's scattered by 12%. For 24 of bare vacancies, the root mean square difference was 5% in HSE06 and DD-PBE0, 10% in r²SCAN and 14% in HISS.", "lab_check": "We found no measured barrier or rate that is known to be this defect's, so these values are unchecked. Models of films' anneals and transistors' drift that were built on like calculations have missed their tests against measurements.", "cell": {"atoms": "Ga24 Zn48 O84", "side_Å": 12.54, "film's_density_g/cm³": 5.14}, "site": "cell 6, site 147 (GaZn2), an O that was chosen at random, apart from its cell's others", "charges": [{"charge": "+1", "start": {"vacant_O_site_in_the_perfect_film": {"its_metals_(and_how_many_O_each_has)": "Ga at 1.81 Å (4 O), Zn at 1.94 Å (4 O), Zn at 1.96 Å (4 O)", "Bader_charge_e": -1.3, "electron's_potential_energy_over_the_mean_at_O_eV": 0.15}, "hydrogen_is": "H on metal", "hydrogen": [{"nearest_O_Å": 2.641, "its_metals": "Ga at 1.66 Å (3 O), Zn at 1.76 Å (3 O)", "Bader_charge_e": -0.44}]}, "search": "36 relaxations at neighbouring places, 24 NEBs and 33 saddles", "hops": [{"hop": "from H on metal to a hydroxyl", "saddles_on_the_way": 1, "H_moves_Å": [2.25], "film's_change": {"furthest_move": "Zn by 0.40 Å", "bonds_made": "1 Zn–O"}, "saddle": {"its_unstable_mode_moves_most": "H", "hydrogen": [{"nearest_O_Å": 1.478, "its_metals": "Ga at 1.81 Å (3 O), Zn at 2.11 Å (3 O)", "Bader_charge_e": -0.03}], "atoms_within_3.5_Å_of_the_moving_H_xyz": "H 0.00 0.00 0.00; O -1.40 -0.38 -0.29; Ga 1.57 -0.79 -0.44; Zn 0.73 0.90 1.76; Ga -1.15 -2.05 0.59; O 0.47 -2.30 -0.88; O -0.99 1.84 1.49; Zn -2.22 1.41 -0.01; O -1.23 2.47 -1.43; O 2.13 -0.66 -2.26; O -1.75 -1.29 2.33; Zn 0.54 -1.67 -2.80; Zn -2.64 -0.78 -1.90; O 0.11 -2.94 1.64; Zn -2.17 0.59 2.51; O 3.17 -1.10 0.48", "imaginary_wavenumber_cm⁻¹": 1221}, "end": {"hydrogen_is": "a hydroxyl", "hydrogen": [{"nearest_O_Å": 0.969, "next_O_Å": 2.32, "between_those_O_Å": 2.74, "nearest_O's_metals": "Ga at 2.05 Å (5 O), Zn at 2.06 Å (5 O), Zn at 2.10 Å (4 O)", "Bader_charge_e": 0.55}], "trapped_electrons": {"of_the_highest_filled_level": "Ga with 3 O has 21% (and gains 0.80 e), Zn with 3 O has 17% (and gains 0.38 e)", "closest_of_those_metals": "Ga–Zn at 2.57 Å, against 3.38 in the perfect film"}}, "end_over_the_start_eV": {"r²SCAN": -0.12, "HSE06": -0.14, "DD-PBE0": -0.09, "HISS": 0.07, "HSE06, relaxed": -0.14}, "barrier_eV": {"r²SCAN": 1.05, "HSE06": 1.09, "DD-PBE0": 1.16, "HISS": 1.33, "HSE06, relaxed": 1.1}, "barrier's_range_across_methods": {"eV": 0.28, "percent_of_their_mean": 24}, "repeats": [{"method": "Exact exchange with RPA correlation in our DFT code, on r²SCAN's orbitals, with a screening cutoff of 200 eV and at the same k-point and structures. The program warns of so coarse a mesh, but in one InGaZnO₄ cell a 2×2×2 one moved a level and two barriers by under 0.01 eV (about 1% of a barrier).", "barrier_eV": 1.18}], "zero-point_change_eV": -0.08, "rates": {"100 °C": {"prefactor_THz": 170.0, "log10_of_the_rate_per_second": {"r²SCAN": 0.0, "HSE06": -0.5, "DD-PBE0": -1.5, "HISS": -3.7, "HSE06, relaxed": -0.6}, "range_in_decades": 3.8, "H's_rate_over_D's": 3.4}, "250 °C": {"prefactor_THz": 56.0, "log10_of_the_rate_per_second": {"r²SCAN": 3.6, "HSE06": 3.2, "DD-PBE0": 2.5, "HISS": 0.9, "HSE06, relaxed": 3.2}, "range_in_decades": 2.7, "H's_rate_over_D's": 2.1}, "400 °C": {"prefactor_THz": 37.0, "log10_of_the_rate_per_second": {"r²SCAN": 5.7, "HSE06": 5.4, "DD-PBE0": 4.9, "HISS": 3.6, "HSE06, relaxed": 5.4}, "range_in_decades": 2.1, "H's_rate_over_D's": 1.8}}}, {"hop": "from H on metal to a hydroxyl", "saddles_on_the_way": 2, "H_moves_Å": [2.1], "film's_change": {"furthest_move": "Zn by 1.83 Å", "move_over_0.5_Å": "1 Zn", "bonds_broken": "1 Zn–O"}, "saddle": {"its_unstable_mode_moves_most": "H", "hydrogen": [{"nearest_O_Å": 1.426, "next_O_Å": 2.65, "between_those_O_Å": 3.04, "nearest_O's_metals": "Ga at 1.94 Å (4 O), Ga at 1.96 Å (4 O), Zn at 2.03 Å (4 O)", "its_metals": "Ga at 2.04 Å (3 O), Zn at 2.18 Å (3 O)", "Bader_charge_e": 0.07}], "atoms_within_3.5_Å_of_the_moving_H_xyz": "H 0.00 0.00 0.00; O 1.20 0.69 0.34; Ga -0.36 -1.94 -0.51; Zn -2.17 -0.19 -0.08; Ga 2.15 -0.84 1.11; O 1.09 -2.34 0.61; Ga 2.01 1.39 -1.28; Zn -0.86 0.03 2.63; Zn 0.60 2.39 1.28; O 0.52 1.77 -2.26; O 0.15 -1.94 -2.33; O 2.32 -0.24 -2.03; O -1.05 2.89 0.38; O -2.54 0.57 1.70; Zn -1.42 2.05 -1.88; Zn 0.27 -0.14 -3.17; O 1.56 -0.57 2.84; O -0.53 1.89 2.81; O -3.01 1.14 -1.29", "imaginary_wavenumber_cm⁻¹": 1340}, "end": {"hydrogen_is": "a hydroxyl", "hydrogen": [{"nearest_O_Å": 0.984, "next_O_Å": 2.62, "between_those_O_Å": 2.91, "nearest_O's_metals": "Ga at 1.99 Å (4 O), Ga at 2.09 Å (4 O), Zn at 2.10 Å (4 O)", "Bader_charge_e": 0.55}], "trapped_electrons": {"of_the_highest_filled_level": "Ga with 3 O has 7% (and gains 0.72 e), Zn with 3 O has 7% (and gains 0.42 e)", "closest_of_those_metals": "Ga–Zn at 2.49 Å, against 3.24 in the perfect film"}}, "end_over_the_start_eV": {"r²SCAN": 0.69, "HSE06": 0.62, "DD-PBE0": 0.65, "HISS": 0.72, "HSE06, relaxed": 0.62}, "barrier_eV": {"r²SCAN": 1.49, "HSE06": 1.53, "DD-PBE0": 1.6, "HISS": 1.73, "HSE06, relaxed": 1.52}, "barrier's_range_across_methods": {"eV": 0.24, "percent_of_their_mean": 15}, "zero-point_change_eV": -0.05, "rates": {"100 °C": {"prefactor_THz": 920.0, "log10_of_the_rate_per_second": {"r²SCAN": -5.1, "HSE06": -5.7, "DD-PBE0": -6.6, "HISS": -8.3, "HSE06, relaxed": -5.6}, "range_in_decades": 3.2, "H's_rate_over_D's": 4.6}, "250 °C": {"prefactor_THz": 290.0, "log10_of_the_rate_per_second": {"r²SCAN": 0.1, "HSE06": -0.3, "DD-PBE0": -0.9, "HISS": -2.2, "HSE06, relaxed": -0.2}, "range_in_decades": 2.3, "H's_rate_over_D's": 2.3}, "400 °C": {"prefactor_THz": 200.0, "log10_of_the_rate_per_second": {"r²SCAN": 3.2, "HSE06": 2.8, "DD-PBE0": 2.3, "HISS": 1.4, "HSE06, relaxed": 2.9}, "range_in_decades": 1.8, "H's_rate_over_D's": 1.9}}}, {"hop": "H moves among the metals", "saddles_on_the_way": 2, "H_moves_Å": [3.91], "film's_change": {"furthest_move": "Zn by 1.98 Å", "move_over_0.5_Å": "4 Zn, 6 O and 1 Ga", "bonds_broken": "2 Zn–O", "bonds_made": "3 Zn–O"}, "saddle": {"its_unstable_mode_moves_most": "H", "hydrogen": [{"nearest_O_Å": 2.156, "its_metals": "Ga at 1.66 Å (4 O), Ga at 1.76 Å (3 O)", "Bader_charge_e": -0.44}], "atoms_within_3.5_Å_of_the_moving_H_xyz": "H 0.00 0.00 0.00; Ga 0.84 0.24 1.42; Ga -1.10 -1.38 -0.05; O 1.09 0.84 -1.66; O -0.27 -1.59 1.54; O -2.01 -0.05 -1.07; O 0.70 2.15 1.00; O 2.57 -0.14 0.75; Ga 2.42 -0.36 -1.12; Ga 0.95 2.48 -0.79; Zn -1.00 1.03 -2.54; O 1.79 -2.08 -1.27; O 0.23 0.46 3.22; O -0.63 2.86 -1.68", "imaginary_wavenumber_cm⁻¹": 128}, "end": {"hydrogen_is": "H on metal", "hydrogen": [{"nearest_O_Å": 2.525, "its_metals": "Ga at 1.57 Å (3 O), Zn at 1.76 Å (4 O)", "Bader_charge_e": -0.43}]}, "end_over_the_start_eV": {"r²SCAN": 0.47, "HSE06": 0.47, "DD-PBE0": 0.47, "HISS": 0.51, "HSE06, relaxed": 0.47}, "barrier_eV": {"r²SCAN": 2.51, "HSE06": 2.54, "DD-PBE0": 2.58, "HISS": 2.79, "HSE06, relaxed": 2.54}, "barrier's_range_across_methods": {"eV": 0.29, "percent_of_their_mean": 11}, "zero-point_change_eV": -0.02, "rates": {"100 °C": {"prefactor_THz": 65.0, "log10_of_the_rate_per_second": {"r²SCAN": -20.0, "HSE06": -20.4, "DD-PBE0": -21.1, "HISS": -23.9, "HSE06, relaxed": -20.4}, "range_in_decades": 3.9, "H's_rate_over_D's": 0.9}, "250 °C": {"prefactor_THz": 74.0, "log10_of_the_rate_per_second": {"r²SCAN": -10.3, "HSE06": -10.6, "DD-PBE0": -11.0, "HISS": -13.0, "HSE06, relaxed": -10.6}, "range_in_decades": 2.8, "H's_rate_over_D's": 0.9}, "400 °C": {"prefactor_THz": 79.0, "log10_of_the_rate_per_second": {"r²SCAN": -4.9, "HSE06": -5.1, "DD-PBE0": -5.5, "HISS": -7.0, "HSE06, relaxed": -5.1}, "range_in_decades": 2.1, "H's_rate_over_D's": 1.0}}}]}], "note_on_the_runs": "A run of rough relaxations has up to four, with the time of all and the steps of the longest.", "run_times": ["rough r²SCAN relaxations of a search, in our DFT code, 9 runs (156 atoms): 444 to 856 s each on 4 vCPUs (AMD EPYC, Intel Xeon).", "rough r²SCAN bands, with their saddles and descents, in our DFT code, 16 runs (156 atoms): 380 to 4,418 s each on 8 vCPUs (AMD EPYC, Intel Xeon).", "rough r²SCAN bands, with their saddles and descents, in our DFT code, 8 runs (156 atoms): 156 to 2,134 s each on 4 vCPUs (AMD EPYC, Intel Xeon).", "r²SCAN saddle search and single point, in our DFT code, 3 runs (156 atoms): 293 to 642 s each on 8 vCPUs (Intel Xeon).", "single points in HSE06, DD-PBE0, HISS, with the search for lower states, in our DFT code, 6 runs (156 atoms): 36 to 60 s each on one H100.", "HSE06 saddle search and single point, in our DFT code, 3 runs (156 atoms): 23 to 29 s each on one H100.", "r²SCAN relaxation and single point, in our DFT code, 3 runs (156 atoms): 211 to 274 s each on 8 vCPUs (Intel Xeon).", "HSE06 relaxation and single point, in our DFT code, 3 runs (156 atoms): 21 to 33 s each on one H100.", "the whole cell's rough r²SCAN force constants, by finite differences, in our DFT code, 4 runs (156 atoms): 150 to 169 s each on one H100.", "single point with r²SCAN, then the RPA, in our DFT code, 2 runs (156 atoms): 76 to 83 s each on one H100."]}